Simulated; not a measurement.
{"formula": "Ag3AsSe3", "space_group": "C2/c", "property": "band gap", "method": {"name": "HSE06, without phonons or spin–orbit coupling, but for the values that name the coupling", "program": "dft", "known_error": "In our tests on 80 compounds of Cu or Ag, HSE06 missed the measured gap by 0.35 eV on average, and was usually too narrow."}, "notes": ["HSE06's band edges were sought on its k-mesh, at points where the ground state's bands lie at or near their edges, and where its own levels pointed to a narrower gap. So a place that symmetry doesn't fix is usually taken from those bands, and is only rough.", "Coordinates of k are in the reciprocal axes of the conventional cell."], "caution": "The crystal's structure or ground state is in some doubt; see the notes after the results.", "values": {"band_gap_eV": 2.01, "gap_type": "indirect", "valence_top_at": "near k = (0.09, 0, −0.22)", "conduction_bottom_at": "near k = (0, 0.16, 0)", "least_direct_gap_eV": 2.1, "least_direct_gap_at": "near k = (0, 0.1, 0)", "band_gap_with_spin_orbit_eV": 1.99}, "structure": {"cell": {"a": 12.536, "b": 6.652, "c": 17.397, "beta": 111.06}, "sites": [["Ag", "8f", 0.0518, 0.0856, 0.4363], ["Ag", "8f", 0.1274, 0.0434, 0.7144], ["Ag", "8f", 0.1311, 0.4476, 0.3749], ["As", "8f", 0.1511, 0.4386, 0.0699], ["Se", "8f", 0.0853, 0.3524, 0.1801], ["Se", "8f", 0.1631, 0.1945, 0.5867], ["Se", "8f", 0.1516, 0.156, 0.8618]], "relaxed_in": "r²SCAN", "starting_structure": "a guess, made by putting other elements into another crystal's structure, and relaxing or resizing it with learned potentials"}, "ground_state": {"method": "r²SCAN", "program": "dft", "energy_above_hull_meV_per_atom": 6, "band_gap_eV": 1.49, "magnetic_order": "none"}, "notes_on_the_results": {"notes": ["At their nearest, the two edges' k-points lie 0.17 Å⁻¹ apart.", "The gap with spin–orbit coupling is HSE06's, less the 0.02 eV that the coupling takes from the gap in r²SCAN on this structure.", "The remaining notes are on the crystal's structure and ground state.", "The crystal lies 6 meV per atom above another structure of this formula, in space group Pnma."]}, "run_times": {"this_property": ["HSE06 single point with band energies (28 atoms, 25 k-points, bands at 9 k-points): 1.9 min on 32 vCPUs (Intel Xeon).", "r²SCAN+SOC single point with band energies (28 atoms, 15 k-points, with a search for the band edges over many further k-points): 2.0 min on 16 vCPUs (Intel Xeon).", "Together these used 93 vCPU-minutes.", "Of these, the runs added for a study of the band edges with spin–orbit coupling (methods run: r²SCAN+SOC) used 32 vCPU-minutes.", "A calculation may also rest on runs that weren't added for it."]}}